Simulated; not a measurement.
{"formula": "Rb3CmBr6", "space_group": "P2_1/c", "property": "magnetic ordering temperature, exchange couplings and magnons", "method": {"name": "r²SCAN+rVV10 fit to collinear orders' energies, with a classical Monte Carlo", "program": "The DFT code and UppASD 6.0.2", "known_error": "Our tests had too few crystals with such spins to give its error."}, "notes": ["These values belong to the calculated collinear order, which may well not be the real one, and another order would have others.", "The couplings are from the energies of collinear orders, with the relaxed crystal held. 13 runs were made, in cells of up to 40 atoms. The k-meshes have 8 to 12 points.", "The remaining notes are on the crystal's structure and ground state.", "Nearly all the compounds of Cm from which the hull is built are copies of like elements' compounds, so a missing competing phase is likelier than usual.", "The gap of a halide in r²SCAN+rVV10 is typically 25 to 35% too narrow, by our tests.", "With spin–orbit coupling a gap in r²SCAN+rVV10 is usually too narrow, so it needn't be nearer the real one than the gap without.", "r²SCAN+rVV10 can choose the wrong magnetic order, or give one to a crystal that really has none."], "caution": "Some of these results are doubtful; see the notes after them.", "values": {"curie_temperature_K": null}, "structure": {"cell": {"a": 7.812, "b": 8.693, "c": 13.459, "beta": 122.51}, "sites": [["Rb", "2a", 0, 0, 0], ["Rb", "4e", 0.2067, 0.0899, 0.7457], ["Cm", "2d", 0.5, 0, 0.5], ["Br", "4e", 0.1457, 0.1673, 0.447], ["Br", "4e", 0.272, 0.7187, 0.4259], ["Br", "4e", 0.4052, 0.056, 0.2671]], "relaxed_in": "r²SCAN+rVV10", "starting_structure": "a guess, made by putting other elements into another crystal's structure, with its cell estimated from like compounds, by learned potentials and a fit to DFT's volumes"}, "ground_state": {"method": "r²SCAN+rVV10", "program": "dft", "energy_above_hull_meV_per_atom": 30, "magnetic_order": "ferromagnetic", "kind_of_order_is_decided_in_this_method": false}, "notes_on_the_results": {"notes": ["The fit is too poor for any of the figures below to be given as a value. Such a misfit comes from couplings of more than two spins, from orbitals that are filled differently in different orders, or from longer couplings than could be fitted.", "They are fitted to E = −Σ J e·e over pairs of unit vectors, so a positive J favours parallel spins. There are 4 couplings, out to 8.7 Å, which take in those of longer bonds. Of the couplings, 3 are too small to tell from none, and taken as none. The fit misses the energies by 0.01 meV per spin, where those energies span 0.02 meV per spin. The spins are Cm 7.0 μB, by the orders' net moments. Spin–orbit coupling is left out, and the functional describes the f moments of Cm badly, so what follows may be far from the truth.", "No coupling reaches 0.01 meV, so its spins are as good as free, and there are no values.", "The remaining notes are on the crystal's structure and ground state.", "The magnetic order is undecided, since the lowest states are too close to rank with confidence. The spins lie 7.8 Å or more apart and hardly couple, so they would be paramagnetic at all but the lowest temperatures.", "The gap depends on the order: in r²SCAN+rVV10 and on the same k-points, another state, with opposed spins and no net moment, has a gap that is 0.09 eV wider."]}, "run_times": {"this_property": ["r²SCAN+rVV10 single point, 13 runs (spin-polarised): from 36 s (20 atoms, 12 k-points) to 3.7 min (40 atoms, 9 k-points) on 16 vCPUs, summing to 24 min."]}}